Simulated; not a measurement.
{"material": "P6₃/mmc K₃As(0001) on P-4m2 InGaP₂(100) [zincblende (110)]", "family": "junctions of semiconductors and insulators", "design": {"substrate": "InGaP2", "film": "K3As", "fit": 1}, "method": "One abrupt interface between two stoichiometric slabs in vacuum, at 0 K, with the film strained to the substrate. Indices are on the axes of each space group's standard setting. Each crystal was relaxed beforehand in r²SCAN+rVV10 in VASP. The learned potential PET-MAD ranked its faces and endings, and with D3 chose the arrangement, and but for magnetic metals and some other magnets set the film's thinning and inner displacements and each slab's far face, which DFT holds as they are. r²SCAN+rVV10 in our DFT code (PAW, 480 eV, dipole correction) relaxed up to 6 Å on each side of the interface, and the same atoms of each slab alone, for up to three pairs of endings. The values are those of the pair with the highest work of separation less the cost of its two cuts, which is the potential's less what the bare slabs gain in DFT. Band edges are those of the unstrained bulk crystals in HSE06, plus any spin–orbit shift from r²SCAN in VASP, lined up by the atoms' potentials in each slab's middle, and followed to the interface along any field there.", "check_against_measurements": {"summary": "The valence offsets were compared with published measurements on 103 pairs, whatever face was measured, and the conduction offsets on 40, many of them derived from measured gaps. They were 0.91 and 0.93 eV off (root mean square). Half of the valence offsets were within 0.38 eV, but 19 missed by over 1 eV, and the worst by 3.9 eV. Sorted afterwards, those with a face that is said to be made neutral by a partly filled plane, or with a warning of a field, did no better than predicting no change, and those with a gap of over 6 eV were about 1.2 eV off. The work and the dipole are unchecked. About a fifth of the library was added after this comparison: most of its magnets, ordered alloys and semimetals, every crystal of over 24 atoms, and those with Pr, Nd or a noble gas.", "properties": {"valence offset": {"bar": "missed, with a mean error in a change of 0.92 eV, against a bar of 0.35 and 1.76 for predicting no change", "least_change_taken_as_resolved": "0.95 eV"}, "conduction offset": {"bar": "missed, with a mean error in a change of 0.70 eV, against a bar of 0.35 and 1.42 for predicting no change", "least_change_taken_as_resolved": "0.95 eV"}}}, "warnings": ["Under this face, InGaP₂'s ordered cell has planes with unlike shares of In and Ga, where a random alloy's are alike. So its bare levels and the values belong to this ordering and ending, and needn't be the alloy's.", "InGaP₂ is a small ordered cell, which stands for a crystal whose mixed atoms are usually disordered. Its gap and band edges may differ from a random one's by a few tenths of an eV.", "Nothing tests how far the two crystals would react in time, or whether this interface could be grown. Other faces, endings or oxygen contents can give very different values."], "caution": "Some of these results are doubtful; see the notes after them.", "substrate": {"formula": "InGaP2", "space_group": "P-4m2", "lattice_lengths_A": [3.985, 3.985, 5.709], "face": "(100)", "cells_in_the_ending": 1, "outer_planes_before_relaxing": "InP, GaP at 2.0 Å", "on_the_relaxed_bare_face": "each element's outermost atom lies at a depth of 0.0 Å for P, 0.6 Å for In and 2.1 Å for Ga", "hse06_gap_eV": 1.78, "r2scan_rvv10_gap_without_spin_orbit_coupling_eV": 1.39, "spin_orbit_coupling_included": true, "bare_ionisation_energy_eV": 5.42, "bare_electron_affinity_eV": 3.64}, "film": {"formula": "K3As", "space_group": "P6_3/mmc", "lattice_lengths_A": [5.755, 5.755, 10.17], "face": "(0001)", "cells_in_the_ending": 1, "outer_planes_before_relaxing": "K, KAs at 1.7 Å", "on_the_relaxed_bare_face": "each element's outermost atom lies at a depth of 0.0 Å for K and 1.8 Å for As", "note": "The lattice lengths are the unstrained crystal's, and the bare levels the strained film's.", "hse06_gap_eV": 0.73, "r2scan_rvv10_gap_without_spin_orbit_coupling_eV": 0.5, "spin_orbit_coupling_included": true, "bare_ionisation_energy_eV": 2.44, "bare_electron_affinity_eV": 1.71}, "fit": "4 cells of K₃As(0001) on 5 of InGaP₂(100), with [11-20] along [001], in 113.7 Å² and 200 atoms; the film is strained by −0.1% and −0.8% in the plane and +0.1% along its normal", "values": {"valence_offset_eV": 0.75, "conduction_offset_eV": -0.31, "work_of_separation_J_per_m2": 0.64, "shortest_distance_across_A": 2.67, "interface_dipole_eV": -2.23, "alignment": "straddling (type I), with the lower conduction edge in K₃As and the higher valence edge in K₃As"}, "standard_errors": {}, "definitions": {"valence_offset_eV": "The film's valence edge less the substrate's.", "conduction_offset_eV": "The film's conduction edge less the substrate's.", "work_of_separation_J_per_m2": "The energy to part the interface into two relaxed slabs, with the film still strained.", "shortest_distance_across_A": "The shortest distance between an atom of the substrate and one of the film.", "interface_dipole_eV": "How far joining raises the film's levels against the substrate's, from where a common vacuum level puts them."}, "search": ["the learned potential PET-MAD, with D3's dispersion, relaxed 32 placings of 2 pairs of endings, and has a work of separation of 0.66 J/m² for this one", "InGaP₂ ends, before relaxing and in one cell of its face, in InP, GaP at 2.0 Å", "K₃As ends, before relaxing and in one cell of its face, in K, KAs at 1.7 Å", "InGaP₂'s indices are on its ordered cell's axes, and its (100) is the (110) face of its parent zincblende"], "other_endings": ["in the same DFT with InGaP₂ ending in GaP, InP at 2.0 Å, which ranks 0.19 J/m² behind: valence offset +1.02 eV, conduction offset −0.04 eV, dipole −2.30 eV and work of separation 0.45 J/m², with a bare ionisation energy of 5.76 eV for InGaP₂ and K–P nearest across (its joined cell's furthest atom, of K, moved 2.83 Å; less sure, for next to no gap in the joined cell, a rearranged joined cell and the start of a reaction or of mixing)"], "bonding": "shortest distance across 2.67 Å (As–In, the film's atom first); contacts within 1.17 times their covalent radii and 0.7 Å of both atoms' shortest: As–In 1.8 per nm² at 2.67–2.73 Å, K–P 11.4 per nm² at 3.00–3.60 Å, K–In 5.3 per nm² at 3.20–3.91 Å", "structure": {"cell_A": [[0.0, 5.709, 0.0], [-19.923, 0.0, 0.0], [0.0, 0.0, 61.44]], "symbols": "Ga P In P Ga P In P Ga P In P Ga P In P Ga P In P Ga P In P Ga P In P Ga P In P Ga P In P Ga P In P Ga P In P Ga P In P Ga P In P Ga P In P Ga P In P Ga P In P Ga P In P Ga P In P Ga P In P Ga P In P Ga P In P Ga P In P Ga P In P Ga P In P Ga P In P Ga P In P Ga P In P Ga P In P Ga P In P Ga P In P K K As K K K As K K K As K K K As K K K As K K K As K K K As K K K As K K K As K K K As K K K As K K K As K K K As K K K As K K K As K K K As K K K As K K K As K K K As K K K As K", "substrate_atoms": 120, "positions_from_the_learned_potential_A": [[-13.95, 2.5, 7.33], [-15.94, 1.45, 6.64], [-15.94, 0.02, 8.77], [-13.95, 4.18, 8.95], [-13.94, 2.84, 10.92], [-15.94, 1.52, 10.86], [-15.94, 0.0, 12.88], [-13.95, 4.16, 12.88], [-13.95, 2.85, 14.87], [-15.94, 1.55, 14.87], [-15.94, 0.0, 16.87], [-13.95, 4.16, 16.87], [-13.95, 2.85, 18.86], [-15.94, 1.55, 18.86], [-15.94, 0.0, 20.85], [-13.95, 4.16, 20.85], [-13.95, 2.85, 22.84], [-15.94, 1.55, 22.84], [-15.94, 0.0, 24.82], [-13.92, 4.17, 24.82], [-13.8, 2.95, 26.86], [-15.92, 1.7, 26.8], [-15.9, 5.32, 28.15], [-13.8, 4.26, 28.85], [-9.97, 2.5, 7.33], [-11.96, 1.45, 6.64], [-11.95, 0.02, 8.77], [-9.96, 4.18, 8.95], [-9.96, 2.84, 10.92], [-11.95, 1.52, 10.86], [-11.95, 0.0, 12.88], [-9.96, 4.16, 12.88], [-9.96, 2.85, 14.87], [-11.95, 1.55, 14.87], [-11.95, 0.0, 16.87], [-9.96, 4.16, 16.87], [-9.96, 2.85, 18.86], [-11.95, 1.55, 18.86], [-11.95, 0.0, 20.85], [-9.96, 4.16, 20.85], [-9.96, 2.85, 22.84], [-11.95, 1.55, 22.84], [-11.97, 0.07, 24.92], [-10.01, 4.17, 24.8], [-10.11, 2.91, 26.79], [-11.95, 1.48, 27.05], [-11.8, 0.15, 29.38], [-10.05, 4.09, 28.82], [-5.98, 2.5, 7.33], [-7.97, 1.45, 6.64], [-7.97, 0.02, 8.77], [-5.98, 4.18, 8.95], [-5.97, 2.84, 10.92], [-7.97, 1.52, 10.86], [-7.97, 0.0, 12.88], [-5.98, 4.16, 12.88], [-5.98, 2.85, 14.87], [-7.97, 1.55, 14.87], [-7.97, 0.0, 16.87], [-5.98, 4.16, 16.87], [-5.98, 2.85, 18.86], [-7.97, 1.55, 18.86], [-7.97, 0.0, 20.85], [-5.98, 4.16, 20.85], [-5.98, 2.85, 22.84], [-7.97, 1.55, 22.84], [-8.0, 5.68, 24.77], [-5.98, 4.13, 24.82], [-5.99, 2.79, 26.78], [-8.04, 1.61, 26.78], [-8.06, 5.26, 28.11], [-6.02, 4.07, 28.83], [-2.0, 2.5, 7.33], [-3.99, 1.45, 6.64], [-3.98, 0.02, 8.77], [-1.99, 4.18, 8.95], [-1.99, 2.84, 10.92], [-3.98, 1.52, 10.86], [-3.98, 0.0, 12.88], [-1.99, 4.16, 12.88], [-1.99, 2.85, 14.87], [-3.98, 1.55, 14.87], [-3.98, 0.0, 16.87], [-1.99, 4.16, 16.87], [-1.99, 2.85, 18.86], [-3.98, 1.55, 18.86], [-3.98, 0.0, 20.85], [-1.99, 4.16, 20.85], [-1.99, 2.85, 22.84], [-3.98, 1.55, 22.84], [-3.96, 5.65, 24.75], [-1.96, 4.12, 24.84], [-1.89, 2.76, 26.8], [-3.96, 1.5, 26.79], [-3.88, 5.1, 28.1], [-2.02, 3.77, 28.92], [-17.93, 2.5, 7.33], [-0.0, 1.45, 6.64], [-19.92, 0.02, 8.77], [-17.93, 4.18, 8.95], [-17.93, 2.84, 10.92], [-19.92, 1.52, 10.86], [0.0, 0.0, 12.88], [-17.93, 4.16, 12.88], [-17.93, 2.85, 14.87], [0.0, 1.55, 14.87], [0.0, 0.0, 16.87], [-17.93, 4.16, 16.87], [-17.93, 2.85, 18.86], [0.0, 1.55, 18.86], [0.0, 0.0, 20.85], [-17.93, 4.16, 20.85], [-17.93, 2.85, 22.84], [0.0, 1.55, 22.84], [-19.91, 0.02, 24.89], [-17.95, 4.14, 24.84], [-18.04, 2.87, 26.87], [-0.01, 1.39, 27.05], [-0.27, 5.61, 29.28], [-17.99, 4.22, 28.82], [-4.36, 5.64, 54.8], [-7.67, 5.64, 53.04], [-6.01, 2.78, 53.04], [-4.35, 5.64, 51.3], [-6.01, 2.79, 49.61], [-7.67, 5.64, 47.9], [-4.35, 5.64, 47.9], [-6.01, 2.79, 46.19], [-4.35, 5.64, 44.52], [-7.67, 5.64, 42.81], [-6.01, 2.79, 42.81], [-4.35, 5.64, 41.1], [-6.01, 2.79, 39.43], [-7.67, 5.64, 37.72], [-4.35, 5.64, 37.72], [-6.01, 2.79, 36.01], [-4.61, 5.58, 34.18], [-7.52, 5.13, 31.98], [-6.14, 2.41, 32.91], [-4.58, 1.66, 30.23], [-19.3, 2.78, 54.8], [-2.69, 2.78, 53.04], [-1.03, 5.63, 53.04], [-19.3, 2.78, 51.3], [-1.03, 5.64, 49.61], [-2.69, 2.79, 47.9], [-19.29, 2.79, 47.9], [-1.03, 5.64, 46.19], [-19.29, 2.79, 44.52], [-2.69, 2.79, 42.81], [-1.03, 5.64, 42.81], [-19.29, 2.79, 41.1], [-1.03, 5.64, 39.43], [-2.69, 2.79, 37.72], [-19.29, 2.79, 37.72], [-1.03, 5.64, 36.01], [-19.1, 2.66, 34.33], [-2.74, 3.18, 32.24], [-0.87, 0.19, 32.0], [-19.4, 2.84, 31.07], [-14.32, 5.64, 54.8], [-17.63, 5.64, 53.04], [-15.97, 2.78, 53.04], [-14.31, 5.64, 51.3], [-15.97, 2.79, 49.61], [-17.63, 5.64, 47.9], [-14.31, 5.64, 47.9], [-15.97, 2.79, 46.19], [-14.31, 5.64, 44.52], [-17.63, 5.64, 42.81], [-15.97, 2.79, 42.81], [-14.31, 5.64, 41.1], [-15.97, 2.79, 39.43], [-17.63, 5.64, 37.72], [-14.31, 5.64, 37.72], [-15.97, 2.79, 36.01], [-14.36, 0.04, 33.91], [-17.41, 5.5, 32.04], [-16.17, 2.72, 33.0], [-15.7, 2.25, 30.04], [-9.34, 2.78, 54.8], [-12.65, 2.78, 53.04], [-10.99, 5.63, 53.04], [-9.33, 2.78, 51.3], [-10.99, 5.64, 49.61], [-12.65, 2.79, 47.9], [-9.33, 2.79, 47.9], [-10.99, 5.64, 46.19], [-9.33, 2.79, 44.52], [-12.65, 2.79, 42.81], [-10.99, 5.64, 42.81], [-9.33, 2.79, 41.1], [-10.99, 5.64, 39.43], [-12.65, 2.79, 37.72], [-9.33, 2.79, 37.72], [-10.99, 5.64, 36.01], [-9.3, 2.6, 34.05], [-12.76, 3.21, 31.74], [-11.12, 0.42, 31.98], [-8.55, 2.08, 30.45]], "relaxed_positions_A": [[-13.95, 2.5, 7.33], [-15.94, 1.45, 6.64], [-15.94, 0.02, 8.77], [-13.95, 4.18, 8.95], [-13.94, 2.84, 10.92], [-15.94, 1.52, 10.86], [-15.94, 0.0, 12.88], [-13.95, 4.16, 12.88], [-13.95, 2.85, 14.87], [-15.94, 1.55, 14.87], [-15.94, 0.0, 16.87], [-13.95, 4.16, 16.87], [-13.95, 2.85, 18.86], [-15.94, 1.55, 18.86], [-15.94, 0.0, 20.85], [-13.95, 4.16, 20.85], [-13.95, 2.85, 22.84], [-15.94, 1.55, 22.84], [-15.94, 0.02, 24.84], [-13.93, 4.18, 24.82], [-13.8, 2.96, 26.87], [-15.92, 1.69, 26.81], [-15.88, 5.33, 28.18], [-13.79, 4.25, 28.86], [-9.97, 2.5, 7.33], [-11.96, 1.45, 6.64], [-11.95, 0.02, 8.77], [-9.96, 4.18, 8.95], [-9.96, 2.84, 10.92], [-11.95, 1.52, 10.86], [-11.95, 0.0, 12.88], [-9.96, 4.16, 12.88], [-9.96, 2.85, 14.87], [-11.95, 1.55, 14.87], [-11.95, 0.0, 16.87], [-9.96, 4.16, 16.87], [-9.96, 2.85, 18.86], [-11.95, 1.55, 18.86], [-11.95, 0.0, 20.85], [-9.96, 4.16, 20.85], [-9.96, 2.85, 22.84], [-11.95, 1.55, 22.84], [-11.97, 0.07, 24.93], [-10.0, 4.17, 24.79], [-10.1, 2.93, 26.81], [-11.95, 1.49, 27.05], [-11.8, 0.16, 29.4], [-10.04, 4.1, 28.83], [-5.98, 2.5, 7.33], [-7.97, 1.45, 6.64], [-7.97, 0.02, 8.77], [-5.98, 4.18, 8.95], [-5.97, 2.84, 10.92], [-7.97, 1.52, 10.86], [-7.97, 0.0, 12.88], [-5.98, 4.16, 12.88], [-5.98, 2.85, 14.87], [-7.97, 1.55, 14.87], [-7.97, 0.0, 16.87], [-5.98, 4.16, 16.87], [-5.98, 2.85, 18.86], [-7.97, 1.55, 18.86], [-7.97, 0.0, 20.85], [-5.98, 4.16, 20.85], [-5.98, 2.85, 22.84], [-7.97, 1.55, 22.84], [-7.99, 5.69, 24.79], [-5.98, 4.14, 24.82], [-5.99, 2.79, 26.78], [-8.03, 1.62, 26.77], [-8.04, 5.28, 28.14], [-6.01, 4.04, 28.83], [-2.0, 2.5, 7.33], [-3.99, 1.45, 6.64], [-3.98, 0.02, 8.77], [-1.99, 4.18, 8.95], [-1.99, 2.84, 10.92], [-3.98, 1.52, 10.86], [-3.98, 0.0, 12.88], [-1.99, 4.16, 12.88], [-1.99, 2.85, 14.87], [-3.98, 1.55, 14.87], [-3.98, 0.0, 16.87], [-1.99, 4.16, 16.87], [-1.99, 2.85, 18.86], [-3.98, 1.55, 18.86], [-3.98, 0.0, 20.85], [-1.99, 4.16, 20.85], [-1.99, 2.85, 22.84], [-3.98, 1.55, 22.84], [-3.97, 5.66, 24.77], [-1.96, 4.13, 24.84], [-1.89, 2.79, 26.82], [-3.96, 1.51, 26.8], [-3.89, 5.11, 28.12], [-2.01, 3.8, 28.93], [-17.93, 2.5, 7.33], [-0.0, 1.45, 6.64], [-19.92, 0.02, 8.77], [-17.93, 4.18, 8.95], [-17.93, 2.84, 10.92], [-19.92, 1.52, 10.86], [0.0, 0.0, 12.88], [-17.93, 4.16, 12.88], [-17.93, 2.85, 14.87], [0.0, 1.55, 14.87], [0.0, 0.0, 16.87], [-17.93, 4.16, 16.87], [-17.93, 2.85, 18.86], [0.0, 1.55, 18.86], [0.0, 0.0, 20.85], [-17.93, 4.16, 20.85], [-17.93, 2.85, 22.84], [0.0, 1.55, 22.84], [-19.91, 0.02, 24.9], [-17.94, 4.14, 24.83], [-18.04, 2.89, 26.88], [-0.0, 1.41, 27.04], [-0.27, 5.67, 29.28], [-18.0, 4.24, 28.8], [-4.38, 5.56, 54.91], [-7.68, 5.56, 53.14], [-6.03, 2.7, 53.14], [-4.37, 5.56, 51.4], [-6.03, 2.7, 49.71], [-7.69, 5.56, 48.0], [-4.37, 5.56, 48.0], [-6.03, 2.7, 46.29], [-4.37, 5.56, 44.62], [-7.69, 5.56, 42.91], [-6.03, 2.7, 42.91], [-4.37, 5.56, 41.2], [-6.03, 2.7, 39.53], [-7.69, 5.56, 37.82], [-4.37, 5.56, 37.82], [-6.03, 2.7, 36.11], [-4.67, 5.52, 34.31], [-7.52, 5.13, 32.01], [-6.12, 2.4, 32.95], [-4.5, 1.67, 30.29], [-19.32, 2.7, 54.91], [-2.7, 2.7, 53.14], [-1.04, 5.55, 53.14], [-19.31, 2.7, 51.4], [-1.05, 5.56, 49.71], [-2.71, 2.7, 48.0], [-19.31, 2.7, 48.0], [-1.05, 5.56, 46.29], [-19.31, 2.7, 44.62], [-2.71, 2.7, 42.91], [-1.05, 5.56, 42.91], [-19.31, 2.7, 41.2], [-1.05, 5.56, 39.53], [-2.71, 2.7, 37.82], [-19.31, 2.7, 37.82], [-1.05, 5.56, 36.11], [-19.08, 2.55, 34.45], [-2.71, 3.23, 32.29], [-0.89, 0.28, 31.92], [-19.33, 2.94, 31.15], [-14.34, 5.56, 54.91], [-17.64, 5.56, 53.14], [-15.99, 2.7, 53.14], [-14.33, 5.56, 51.4], [-15.99, 2.7, 49.71], [-17.65, 5.56, 48.0], [-14.33, 5.56, 48.0], [-15.99, 2.7, 46.29], [-14.33, 5.56, 44.62], [-17.65, 5.56, 42.91], [-15.99, 2.7, 42.91], [-14.33, 5.56, 41.2], [-15.99, 2.7, 39.53], [-17.65, 5.56, 37.82], [-14.33, 5.56, 37.82], [-15.99, 2.7, 36.11], [-14.41, 0.02, 34.06], [-17.41, 5.55, 32.1], [-16.16, 2.77, 33.06], [-15.74, 2.26, 30.07], [-9.36, 2.7, 54.91], [-12.66, 2.7, 53.14], [-11.01, 5.55, 53.14], [-9.35, 2.7, 51.4], [-11.01, 5.56, 49.71], [-12.67, 2.7, 48.0], [-9.35, 2.7, 48.0], [-11.01, 5.56, 46.29], [-9.35, 2.7, 44.62], [-12.67, 2.7, 42.91], [-11.01, 5.56, 42.91], [-9.35, 2.7, 41.2], [-11.01, 5.56, 39.53], [-12.67, 2.7, 37.82], [-9.35, 2.7, 37.82], [-11.01, 5.56, 36.11], [-9.31, 2.5, 34.15], [-12.82, 3.23, 31.83], [-11.11, 0.44, 31.96], [-8.55, 2.11, 30.5]], "largest_force_eV_per_A": 0.025}, "notes_on_the_results": {"warnings": ["The joined cell has rearranged, moving an atom of K in K₃As by 3.0 Å, and another search could end elsewhere."]}, "run_times": ["structure search with the learned potential PET-MAD and D3 (200 atoms): 394 s on 16 vCPUs (AMD EPYC).", "r²SCAN+rVV10 potentials and edges of a bulk crystal in our DFT code, 2 runs (4 to 8 atoms): 5 s each on 16 vCPUs (AMD EPYC).", "HSE06 band edges of a bulk crystal in our DFT code, 2 runs (4 to 8 atoms): 8 to 9 s each on 16 vCPUs (AMD EPYC).", "r²SCAN+rVV10 relaxation of a slab in our DFT code, 2 runs (200 atoms): 602 to 1,426 s each on 60 vCPUs (AMD EPYC, Intel Xeon).", "r²SCAN+rVV10 single point of a slab in our DFT code, 2 runs (200 atoms): 259 to 411 s each on 60 vCPUs (AMD EPYC, Intel Xeon).", "r²SCAN+rVV10 relaxation of a slab in our DFT code, 3 runs (80 to 120 atoms): 201 to 379 s each on 16 vCPUs (AMD EPYC, Intel Xeon).", "r²SCAN+rVV10 single point of a slab in our DFT code, 3 runs (80 to 120 atoms): 85 to 235 s each on 16 vCPUs (AMD EPYC, Intel Xeon)."]}